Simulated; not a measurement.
{"title": "B dissolved in Cu, between its sites and at its vacancies", "series": ["B in elemental metals, at vacancies", "B in elemental metals, between the sites", "Light impurities in Cu, at vacancies", "Light impurities in Cu, between the sites"], "method": "Plane-wave PAW DFT in VASP 6.6.1, in a neutral periodic cell of the ideal crystal, of fixed size, with no spin–orbit coupling. The supercells have no spin, though PBEsol tested the guest's main structures for a moment. The learned potentials PET-MAD-S 1.6 and PET-OMat-S 1.0 proposed structures and shaped the optimiser's steps, and give none of the values. r²SCAN relaxed them with quicker settings: a coarse 2×2×2 k-mesh, a smearing of 0.2 eV, a cutoff of 400 eV, and softer PAW datasets, some with fewer semicore shells. Those also gave the guest's force constants, by central differences with the host held still. Its final energies are single points at 500 eV, with the recommended or harder datasets, on a 6×6×6 mesh in the coarse mesh's density (Harris's energy), extrapolated from a smearing of 0.1 eV to none. For those each structure was given any symmetry that it had within 0.1 Å, and stretched to those datasets' lattice, which was relaxed at 800 eV. r²SCAN+rVV10, PBEsol and RPBE gave single points at those structures on the coarse mesh, stretched to each one's own lattice (for r²SCAN+rVV10 only to first order, by the pressure), and take r²SCAN's correction for the mesh and its force constants. Each relaxed its own gases and elements.", "search": "Each potential relaxed the guest from starts all over the crystal and within 2.8 Å of each vacancy, and shook the lowest forms. r²SCAN screened the unlike low ones by single points, and relaxed the likeliest. A lower form can be missed, and the guest meets no other defect or guest. Twenty random cases were searched again, harder and from another seed but with the same potentials. They gave no lower interstitial, and one trap that was 0.04 eV lower. ", "definitions": "A solution energy is that of putting one guest atom in the crystal, in the lowest form found, and is positive where that costs energy. It's static unless it has the zero-point energies, of the guest and the gas alone. At a vacancy the guest may take the empty site or lie beside it, and the removed atom joins the host. A binding energy is that gained when an interstitial guest meets a vacancy that is already there. A solubility is the guests per host atom in equilibrium with 1 bar of each named gas, for an ideal gas and guests that don't meet. Above about −2 it only says how far the guest's activity must fall for the solution to be dilute, and any compound that the guest forms with the host would cap it. Values at a temperature count the guest's own harmonic vibrations and its equivalent places, but not the host's vibrations, expansion, melting or changes of phase, which can be worth a decade or two. A relaxation volume is the defect's swelling of the crystal at a fixed shape: the rise in the cell's pressure times its volume, over the bulk modulus for an even scaling of the perfect crystal. A free crystal's can differ much where the crystal is anisotropic or its atoms shift under pressure, and a small one even in sign. The strain energy is roughly what the even swelling would release, and hasn't been taken off.", "known_errors": "The main method was set against measurements of B, C, N or O in metals, few of which are the metals of chips: 4 heats of solution were off by 35% on average (0.32 eV, at worst 0.76, and 1 too high), and their changes between hosts by 29%, with the right sign in 3 of the 3 large ones; 3 heats of solution under −2 eV were off by 3% on average (0.18 eV, at worst 0.25, and 2 too high), and their changes between hosts by 15%, with the right sign in 2 of the 2 large ones; 3 solubilities were off by 1.6 decades on average (at worst 1.6, and 1 too high). That missed our marks for the heats of solution. Any other quantity here is unchecked. In tests, a still finer mesh moved solution and binding energies by up to 0.07 eV (6%) in eight cases, harder datasets at 600 eV by up to 0.04 eV (1%) in six, and a self-consistent density moved five solution energies by up to 0.03 eV (1%). Seventeen metals' vacancies were within 3% of a second program's. The fine mesh's own correction can be 0.6 eV (20 to 60%), so the other methods, which borrow it, aren't wholly independent. The cell's size wasn't tested. Relaxation volumes come from the coarse mesh, and were up to 12% off for five interstitials, and probably about 20% for copper's vacancy, though one doubtful test gave 50%.", "host": {"name": "Cu", "structure": "face-centred cubic", "space_group": "Fm-3m (225)", "r²SCAN lattice constants, Å": [3.574, 3.574, 3.574], "r²SCAN bulk modulus, under a uniform stretch with no relaxation, GPa": 162, "supercell": "108 sites, about 11 Å or more from their images"}, "forms": {"as an interstitial": {"solution energy, eV": {"from α-rhombohedral B": {"static": {"r²SCAN": 1.69, "r²SCAN+rVV10": 1.76, "PBEsol": 1.71, "RPBE": 1.62}}, "from B₂H₆, leaving H₂": {"static": {"r²SCAN": 1.82, "r²SCAN+rVV10": 1.79, "PBEsol": 1.77, "RPBE": 1.76}, "with zero-point energies": {"r²SCAN": 1.49, "r²SCAN+rVV10": 1.46, "PBEsol": 1.44, "RPBE": 1.44}}}, "agreement": "r²SCAN, r²SCAN+rVV10, PBEsol and RPBE put the static solution energy from α-rhombohedral B from 1.62 to 1.76 eV, a spread of 8% of r²SCAN's value.", "log₁₀ of the solubility in this form": {"under B₂H₆ and H₂": {"100 °C": {"r²SCAN": -16.8, "r²SCAN+rVV10": -16.5, "PBEsol": -16.2, "RPBE": -16.2}, "400 °C": {"r²SCAN": -7.0, "r²SCAN+rVV10": -6.9, "PBEsol": -6.7, "RPBE": -6.7}, "800 °C": {"r²SCAN": -2.4, "r²SCAN+rVV10": -2.3, "PBEsol": -2.2, "RPBE": -2.2}}}, "r²SCAN's lowest form": {"form": "The guest lies 1.79 Å from the nearest site, which is one of Cu.", "guest's nearest atoms' distances, Å": {"Cu": [1.95, 1.95, 1.95, 1.95, 1.95, 1.95]}, "guest's Bader charge, e": -0.22, "guest's Bader volume, Å³": 7.2, "quanta of the guest's vibrations, meV": [75, 75, 75], "relaxation volume, Å³": 10.2, "strain energy of the fixed cell, eV": 0.04, "atoms around the guest (x y z from it, Å)": "Cu 0.00 -1.95 0.00; Cu -1.95 0.00 0.00; Cu 0.00 0.00 -1.95; Cu 0.00 0.00 1.95; Cu 1.95 0.00 0.00; Cu 0.00 1.95 0.00; Cu -1.80 -1.80 -1.80; Cu -1.80 -1.80 1.80; Cu 1.80 -1.80 -1.80; Cu 1.80 -1.80 1.80; Cu -1.80 1.80 -1.80; Cu -1.80 1.80 1.80; Cu 1.80 1.80 -1.80; Cu 1.80 1.80 1.80"}}, "at a vacancy": {"lone vacancy's formation energy, eV": {"r²SCAN": 1.16, "r²SCAN+rVV10": 1.26, "PBEsol": 1.25, "RPBE": 0.95}, "solution energy, with the making of the vacancy, eV": {"from α-rhombohedral B": {"static": {"r²SCAN": 1.8, "r²SCAN+rVV10": 1.75, "PBEsol": 1.76, "RPBE": 1.99}}, "from B₂H₆, leaving H₂": {"static": {"r²SCAN": 1.92, "r²SCAN+rVV10": 1.79, "PBEsol": 1.81, "RPBE": 2.13}, "with zero-point energies": {"r²SCAN": 1.5, "r²SCAN+rVV10": 1.37, "PBEsol": 1.4, "RPBE": 1.72}}}, "binding energy, eV": {"static": {"r²SCAN": 1.05, "r²SCAN+rVV10": 1.26, "PBEsol": 1.2, "RPBE": 0.58}, "with zero-point energies": {"r²SCAN": 1.15, "r²SCAN+rVV10": 1.35, "PBEsol": 1.29, "RPBE": 0.67}}, "agreement": "r²SCAN, r²SCAN+rVV10, PBEsol and RPBE put the static binding energy from 0.58 to 1.26 eV, a spread of 65% of r²SCAN's value.", "log₁₀ of the vacancies per host atom that would trap half of the guests": {"100 °C": {"r²SCAN": -16.8, "r²SCAN+rVV10": -19.6, "PBEsol": -18.7, "RPBE": -10.3}, "400 °C": {"r²SCAN": -10.3, "r²SCAN+rVV10": -11.8, "PBEsol": -11.3, "RPBE": -6.7}, "800 °C": {"r²SCAN": -7.3, "r²SCAN+rVV10": -8.2, "PBEsol": -7.9, "RPBE": -5.0}}, "log₁₀ of the solubility in this form, with vacancies in equilibrium": {"under B₂H₆ and H₂": {"100 °C": {"r²SCAN": -15.6, "r²SCAN+rVV10": -13.8, "PBEsol": -14.3, "RPBE": -18.7}, "400 °C": {"r²SCAN": -5.4, "r²SCAN+rVV10": -4.5, "PBEsol": -4.7, "RPBE": -7.1}, "800 °C": {"r²SCAN": -0.6, "r²SCAN+rVV10": 0.1, "PBEsol": -0.1, "RPBE": -1.6}}}, "in r²SCAN": {"form": "The guest is on a site of Cu, 0.0 Å from its centre.", "guest's nearest atoms' distances, Å": {"Cu": [2.46, 2.46, 2.46, 2.46, 2.46, 2.46, 2.46, 2.46, 2.46, 2.46, 2.46, 2.46]}, "guest's Bader charge, e": -0.34, "guest's Bader volume, Å³": 10.3, "quanta of the guest's vibrations, meV": [13, 13, 13], "relaxation volume, Å³": -5.2, "strain energy of the fixed cell, eV": 0.01, "atoms around the guest (x y z from it, Å)": "Cu 1.74 0.00 1.74; Cu 1.74 0.00 -1.74; Cu -1.74 0.00 1.74; Cu -1.74 0.00 -1.74; Cu 0.00 1.74 1.74; Cu 0.00 1.74 -1.74; Cu 1.74 1.74 0.00; Cu -1.74 1.74 0.00; Cu 0.00 -1.74 1.74; Cu 0.00 -1.74 -1.74; Cu 1.74 -1.74 0.00; Cu -1.74 -1.74 0.00"}}}, "run_times": ["a perfect crystal, relaxed in r²SCAN in VASP, 4 runs (1 to 12 atoms): 43 to 417 s each on 32 vCPUs (AMD EPYC, Intel Xeon).", "a perfect crystal, relaxed in PBEsol in VASP, 3 runs (1 to 12 atoms): 47 to 209 s each on 32 vCPUs (AMD EPYC, Intel Xeon).", "a perfect crystal, relaxed in RPBE in VASP, 3 runs (1 to 12 atoms): 54 to 324 s each on 32 vCPUs (AMD EPYC, Intel Xeon).", "a perfect crystal, relaxed in r²SCAN+rVV10 in VASP, 3 runs (1 to 12 atoms): 77 to 400 s each on 32 vCPUs (Intel Xeon).", "a reference gas, relaxed in r²SCAN in VASP, with its vibrations, 2 runs (2 to 8 atoms): 197 to 926 s each on 16 vCPUs (AMD EPYC).", "a reference gas, relaxed in PBEsol in VASP, with its vibrations, 2 runs (2 to 8 atoms): 195 to 347 s each on 16 vCPUs (AMD EPYC).", "a reference gas, relaxed in RPBE in VASP, with its vibrations, 2 runs (2 to 8 atoms): 90 to 338 s each on 16 vCPUs (AMD EPYC).", "a reference gas, relaxed in r²SCAN+rVV10 in VASP, with its vibrations, 2 runs (2 to 8 atoms): 550 to 2,376 s each on 16 vCPUs (AMD EPYC).", "single points in r²SCAN and r²SCAN+rVV10 in VASP, with Bader charges by critic2, and r²SCAN's levels on the fine mesh, 5 runs (107 to 109 atoms): 1,486 to 5,048 s each on 32 vCPUs (AMD EPYC, Intel Xeon).", "a PBEsol single point in VASP, on the coarse mesh, 5 runs (107 to 109 atoms): 503 to 1,212 s each on 16 vCPUs (AMD EPYC, Intel Xeon).", "a RPBE single point in VASP, on the coarse mesh, 5 runs (107 to 109 atoms): 644 to 1,049 s each on 16 vCPUs (AMD EPYC, Intel Xeon).", "a search for forms and paths with the learned potential PET-MAD-S 1.6, which only proposes structures (109 atoms): 364 s on 8 vCPUs (AMD EPYC).", "a search for forms and paths with the learned potential PET-OMat-S 1.0, which only proposes structures (109 atoms): 220 s on 8 vCPUs (AMD EPYC).", "the choice of the next runs, with any further paths from the learned potential PET-MAD-S 1.6, 3 runs: 2 to 3 s each on 4 vCPUs (AMD EPYC).", "a r²SCAN single point in VASP, to screen a proposed structure, 4 runs (108 to 109 atoms): 400 to 717 s each on 16 vCPUs (AMD EPYC, Intel Xeon).", "a r²SCAN relaxation in VASP, with the guest's force constants, 3 runs (108 to 109 atoms): 1,508 to 2,659 s each on 32 vCPUs (AMD EPYC).", "a r²SCAN search for a saddle in VASP, with the guest's force constants and a descent to its ends (109 atoms): 4,537 s on 32 vCPUs (AMD EPYC).", "PBEsol single points in VASP, with and without spin, 3 runs (108 to 109 atoms): 1,207 to 1,795 s each on 16 vCPUs (AMD EPYC).", "a search for single sites' forms with the learned potential PET-MAD-S 1.6, which only proposes structures (107 atoms): 219 s on 4 vCPUs (AMD EPYC).", "a search for single sites' forms with the learned potential PET-OMat-S 1.0, which only proposes structures (107 atoms): 109 s on 4 vCPUs (AMD EPYC).", "a r²SCAN relaxation in VASP (107 atoms): 879 s on 32 vCPUs (AMD EPYC).", "a search for the guest's forms at a vacancy with the learned potential PET-MAD-S 1.6, which only proposes structures (108 atoms): 268 s on 8 vCPUs (Intel Xeon).", "a search for the guest's forms at a vacancy with the learned potential PET-OMat-S 1.0, which only proposes structures (108 atoms): 95 s on 8 vCPUs (AMD EPYC)."]}